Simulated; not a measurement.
{"series": "A film of a polar (Pca2₁) fluorite-type crystal (001), 8 cation planes thick, at the polar bulk's lattice, between W(110) electrodes, polarised upwards, with one O moved from the film's outermost layer into the electrode at the top face", "what_changes": "the film", "about": "These values are gathered from the members' own records, and the series may have further members that aren't given here. A pair of members is compared in the methods that have both. The methods disagree on it if two put it in opposite orders, each by more than any stated margin, and it's otherwise too close to tell if one is within that margin. Signs are counted likewise. A percentage is null where the mean size is within the margin. Agreement between methods doesn't show that they're right.", "quantities": [{"quantity": "the energy to make the defect, in eV", "methods_and_checks": ["Each is a shorted, periodic stack at 0 K, relaxed in r²SCAN+rVV10 in VASP from one domain, with interfaces that the learned potential PET-MAD proposed. The other methods are single points on that structure. The electrodes are strained onto the film, by amounts and in cells that can differ between members. An alloy is one ordered arrangement. A stack with an electrode of pure Fe, Co or Ni has collinear spin, and any other has no spin, even if it's magnetic. A defect can trade electrons with the electrodes, and a charged one is then a sheet of charge, which can cost more than a dilute one would. Against measurements of which electrode takes more oxygen from Hf₀.₅Zr₀.₅O₂, three of four pairs are in the right order, which just misses our mark. TiN rightly comes before RuO₂, Mo and Pt, but W wrongly comes after Pt, by 0.3 eV (9%). Faces of nearly the same energy can have very different barriers, and the search can miss a lower one. Between HfO₂, Hf₀.₅Zr₀.₅O₂ and ZrO₂ on one electrode, beyond the usual shift between those films, 30% of the barriers differed by over 0.25 eV (14% of their mean), and the worst by 2.5 eV, which can reverse the change on switching. So such a difference may come from the face that was found, and not from the film or electrode."], "members": [{"member": "HfO₂", "note": "There is one in 79 Å², and the emptied site is 17.9 Å above the bottom cation plane and the atom is 21.2 Å above the bottom cation plane. Its cell has 79 Å², with an electrode strained by up to 2%.", "r²SCAN+rVV10": 3.46, "PBEsol": 3.1, "LDA": 2.94, "RPBE": 3.48}, {"member": "Hf₀.₅Zr₀.₅O₂", "note": "There is one in 79 Å², and the emptied site is 18.0 Å above the bottom cation plane and the atom is 21.3 Å above the bottom cation plane. Its cell has 79 Å², with an electrode strained by up to 2%.", "r²SCAN+rVV10": 3.31, "PBEsol": 3.02, "LDA": 2.88, "RPBE": 3.34}, {"member": "ZrO₂", "note": "There is one in 80 Å², and the emptied site is 18.1 Å above the bottom cation plane and the atom is 21.4 Å above the bottom cation plane. Its cell has 80 Å², with an electrode strained by up to 3%.", "r²SCAN+rVV10": 3.17, "PBEsol": 2.87, "LDA": 2.69, "RPBE": 3.28}], "agreement": {"margin": 0.05, "all methods": {"on_each_member's_sign": {"agree": 3, "disagree": 0}, "on_each_pair's_order": {"agree": 3, "disagree": 0}}, "PBEsol against r²SCAN+rVV10": {"on_each_member's_sign": {"agree": 3, "disagree": 0}, "on_each_pair's_order": {"agree": 3, "disagree": 0}, "mean_difference": -0.317, "mean_absolute_difference_as_percent_of_the_mean_size": 9.6, "mean_absolute_difference_in_changes_between_members_as_percent_of_their_mean_size": 24.1}, "LDA against r²SCAN+rVV10": {"on_each_member's_sign": {"agree": 3, "disagree": 0}, "on_each_pair's_order": {"agree": 3, "disagree": 0}, "mean_difference": -0.477, "mean_absolute_difference_as_percent_of_the_mean_size": 14.4, "mean_absolute_difference_in_changes_between_members_as_percent_of_their_mean_size": 31.0}, "RPBE against r²SCAN+rVV10": {"on_each_member's_sign": {"agree": 3, "disagree": 0}, "on_each_pair's_order": {"agree": 3, "disagree": 0}, "mean_difference": 0.0533, "mean_absolute_difference_as_percent_of_the_mean_size": 1.6, "mean_absolute_difference_in_changes_between_members_as_percent_of_their_mean_size": 31.0}}}]}